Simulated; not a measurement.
{"formula": "TiVAl6", "space_group": "P4/mmm", "property": "orbital make-up of the electronic states", "method": {"name": "r²SCAN, with Löwdin's projections of the states", "program": "our DFT code", "known_error": "In our tests on 61 crystals, our DFT code and VASP agreed within 0.05 eV on a centre and 1 point on a share nine times in ten, but another choice of orbitals often changes a share by 10 to 60% of itself, and typically moves a centre by 0.1 eV, or by 0.3 for an early metal's d and 0.7 for a metal's p."}, "notes": ["Our DFT code projects the states on free atoms' orbitals, made orthogonal by Löwdin's method, and our own script averages over energy, so counts and shares are approximate.", "A shell's centre is the mean energy of the middle 80% of its filled states, over all its element's atoms, and its marks are the means around their 10% and 90% points. Its count includes its share of the bonds, so a formally empty shell has one too.", "Energies are from the Fermi level, and states are counted down to −17 eV. A shell may have gaps between its marks, so its centre is a mean and needn't be a level. Weight in a distant band can pull a mark far out, and the centre too.", "Densities of states are of both spins, and are converged to about 5%, except beside narrow peaks and in dips. Those at the Fermi level are averaged over about 0.1 eV, so beside a steep edge they take in its tail.", "The rest of the states lies in shells that aren't named, such as most elements' outer s, or in no orbital, as between the atoms. Most metals' empty p shells aren't projected on, so their neighbours' counts and shares take in part of that weight."], "values": {"filled_shells": {"Ti 3d": {"electrons_per_atom": 3.2, "centre_eV": -1.5, "lower_mark_eV": -4.4, "upper_mark_eV": -0.3}, "V 3d": {"electrons_per_atom": 4.2, "centre_eV": -1.45, "lower_mark_eV": -4.0, "upper_mark_eV": -0.3}, "Al 3p": {"electrons_per_atom": 2.2, "centre_eV": -3.79, "lower_mark_eV": -8.0, "upper_mark_eV": -1.0}}, "states_at_the_fermi_level_per_eV_per_atom": 0.32, "mean_states_per_eV_per_atom_in_ranges_from_the_fermi_level": {"−1.5 to 0 eV": 0.61, "−0.3 to 0 eV": 0.39, "0 to 0.3 eV": 0.29, "0 to 1.5 eV": 0.46}, "shares_at_the_fermi_level_percent": {"V 3d": 43, "Ti 3d": 33, "Al 3p": 18, "the rest": 6}, "states_at_the_fermi_level_per_eV_per_atom_of_its_element": {"Ti 3d": 0.84, "V 3d": 1.1, "Al 3p": 0.077}}, "structure": {"cell": {"a": 3.781, "c": 8.417}, "sites": [["Ti", "1a", 0, 0, 0], ["V", "1d", 0.5, 0.5, 0.5], ["Al", "1b", 0, 0, 0.5], ["Al", "1c", 0.5, 0.5, 0], ["Al", "4i", 0, 0.5, 0.255]], "relaxed_in": "r²SCAN", "starting_structure": "a guess, made by putting other elements into another crystal's structure, and relaxing or resizing it with learned potentials"}, "ground_state": {"method": "r²SCAN", "program": "our DFT code", "energy_above_hull_meV_per_atom": 8, "magnetic_order": "none"}, "notes_on_the_results": {"notes": ["Within 1.5 eV of the Fermi level the density of states, per eV and atom and averaged over about 0.1 eV, is highest (1.06) at +1.20 eV. Within 1.5 eV of the Fermi level it is lowest (0.11) at +0.55 eV."]}, "run_times": {"this_property": ["Our DFT code, r²SCAN single point with density of states (8 atoms, 405 k-points, 2,312-point k-mesh for the density of states): 18 s on 4 vCPUs (AMD EPYC)."]}}